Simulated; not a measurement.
{"formula": "La2Al3Sn3", "space_group": "Pmmm", "property": "Bader charges", "method": {"name": "r²SCAN, with Bader's analysis of the density", "program": "our DFT code", "known_error": "In our tests on over 100 crystals, our DFT code's and VASP's mean charges of an element differed by 0.01 e in the median, and by about 0.3 e at most, in perchlorates, where our DFT code's match a calculation with all the electrons."}, "notes": ["Sites are numbered by element in the order of the structure's list, and are given only where an element's atoms differ by 0.05 e or more.", "A Bader charge is not an oxidation state: in a salt it's usually smaller, and in an alloy it also counts how the atoms share the space.", "Our own script averages the atoms' charges, and gives any maximum of the density on a bond between two like atoms of a non-metal or metalloid to those atoms.", "Electrons between the atoms, as in an electride, count as an atom's unless the density has a maximum there.", "The values leave out spin–orbit coupling."], "structure": {"cell": {"a": 4.569, "b": 4.586, "c": 9.52}, "sites": [["La", "2q", 0, 0, 0.2478], ["Al", "1b", 0.5, 0, 0], ["Al", "2t", 0.5, 0.5, 0.2181], ["Sn", "1d", 0.5, 0, 0.5], ["Sn", "1e", 0, 0.5, 0], ["Sn", "1g", 0, 0.5, 0.5]], "relaxed_in": "r²SCAN", "starting_structure": "a guess, made by putting other elements into another crystal's structure, and relaxing or resizing it with learned potentials"}, "values": {"mean_charges_e": {"La": 1.2, "Al": -0.15, "Sn": -0.65}, "charges_of_unlike_sites_e": {"Sn1": -0.53, "Sn2": -0.88, "Sn3": -0.54}, "mean_basin_volumes_Å3": {"La": 22.7, "Al": 21.9, "Sn": 29.4}}, "ground_state": {"method": "r²SCAN", "program": "our DFT code", "energy_above_hull_meV_per_atom": 109, "magnetic_order": "none"}, "run_times": {"this_property": ["Our DFT code, r²SCAN single point with Bader charges (8 atoms, 448 k-points): 28 s on 4 vCPUs (Intel Xeon)."]}}